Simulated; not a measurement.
{"film": "TiSi2", "about": "The clean faces of a conductor for atomic layer deposition.", "method": "Plane-wave PAW DFT, with no Hubbard U or spin–orbit coupling. rev-vdW-DF2 made the structures, and the other functionals are single points on those. Each energy had a search for lower electronic states, and is extrapolated to no smearing. optB88-vdW is close kin to rev-vdW-DF2, so their agreement shows little, and RPBE has no dispersion, which leaves layered and molecular crystals strained or unbound. Each slab is at least 12 Å thick, with the same ending on both sides and its middle held, and was shaken and relaxed in the face's smallest cell, so no larger reconstruction was searched. optB88-vdW and RPBE have spin on a slab only where rev-vdW-DF2 found a moment. Only up to nine faces with the smallest cells were tried, and none whose two sides can't be alike. Surface energies are at the middle of the range of chemical potentials, whose limits are where the film lies beside its neighbours among the solids that were calculated, by each functional's static energies. The indices are those of a cell with sides of 4.805, 8.267 and 8.541 Å.", "lab_check": "These surface energies and work functions haven't been checked against measurements.", "crystal_in_rev-vdW-DF2": {"space_group": "Fddd (70)", "cell_of_the_indices": {"a_Å": 4.805, "b_Å": 8.267, "c_Å": 8.541, "alpha": 90.0, "beta": 90.0, "gamma": 90.0}}, "Si-poor_and_rich_neighbours": {"rev-vdW-DF2": ["TiSi", "Si"], "r²SCAN+rVV10": ["TiSi", "Si"], "optB88-vdW": ["TiSi", "Si"], "RPBE": ["TiSi", "Si"]}, "doubt": "In optB88-vdW this crystal lies above a mixture of its neighbours, so its two limits cross.", "faces": [{"face": "(111), ending 1", "outer_planes_as_cut_with_their_depths_in_Å": "Si 0.0; Si 0.9; Ti 1.3; Ti 2.2", "cell_in_Å²": 22.7, "surface_energy_in_J/m²": {"rev-vdW-DF2": 1.79, "r²SCAN+rVV10": 1.86, "optB88-vdW": 1.61, "RPBE": 1.42}, "work_function_in_eV": {"rev-vdW-DF2": 4.65, "r²SCAN+rVV10": 4.58, "optB88-vdW": 4.66, "RPBE": 4.39}, "largest_move_in_rev-vdW-DF2_in_Å": 1.06}, {"face": "(110), ending 3", "outer_planes_as_cut_with_their_depths_in_Å": "Si2 0.0; Si2 0.7; Ti2 1.4; Si2 2.1", "cell_in_Å²": 40.8, "surface_energy_in_J/m²": {"rev-vdW-DF2": 1.9, "r²SCAN+rVV10": 2.0, "optB88-vdW": 1.78, "RPBE": 1.57}, "rev-vdW-DF2_at_the_Si-poor_and_rich_limits": [1.94, 1.87], "work_function_in_eV": {"rev-vdW-DF2": 4.53, "r²SCAN+rVV10": 4.45, "optB88-vdW": 4.54, "RPBE": 4.27}, "largest_move_in_rev-vdW-DF2_in_Å": 0.63}, {"face": "(113), ending 4", "outer_planes_as_cut_with_their_depths_in_Å": "Si 0.0; Si 0.2; Si 0.8; Ti 1.0", "cell_in_Å²": 36.1, "surface_energy_in_J/m²": {"rev-vdW-DF2": 1.97, "r²SCAN+rVV10": 2.1, "optB88-vdW": 1.82, "RPBE": 1.62}, "rev-vdW-DF2_at_the_Si-poor_and_rich_limits": [1.99, 1.96], "work_function_in_eV": {"rev-vdW-DF2": 4.85, "r²SCAN+rVV10": 4.8, "optB88-vdW": 4.86, "RPBE": 4.59}, "largest_move_in_rev-vdW-DF2_in_Å": 0.29}, {"face": "(131), ending 2", "outer_planes_as_cut_with_their_depths_in_Å": "TiSi2 0.0; TiSi2 0.6; TiSi2 2.3; TiSi2 2.9", "cell_in_Å²": 36.8, "surface_energy_in_J/m²": {"rev-vdW-DF2": 1.97, "r²SCAN+rVV10": 2.05, "optB88-vdW": 1.81, "RPBE": 1.59}, "work_function_in_eV": {"rev-vdW-DF2": 4.37, "r²SCAN+rVV10": 4.24, "optB88-vdW": 4.37, "RPBE": 4.04}, "largest_move_in_rev-vdW-DF2_in_Å": 0.1}, {"face": "(111), ending 5", "outer_planes_as_cut_with_their_depths_in_Å": "Si 0.0; Si 0.9; Si 1.2; Si 2.2", "cell_in_Å²": 22.7, "surface_energy_in_J/m²": {"rev-vdW-DF2": 2.0, "r²SCAN+rVV10": 2.12, "optB88-vdW": 1.86, "RPBE": 1.69}, "rev-vdW-DF2_at_the_Si-poor_and_rich_limits": [2.06, 1.94], "work_function_in_eV": {"rev-vdW-DF2": 4.66, "r²SCAN+rVV10": 4.6, "optB88-vdW": 4.68, "RPBE": 4.41}, "largest_move_in_rev-vdW-DF2_in_Å": 1.08}, {"face": "(113), ending 3", "outer_planes_as_cut_with_their_depths_in_Å": "Si 0.0; Si 0.6; Si 0.8; Si 1.4", "cell_in_Å²": 36.1, "surface_energy_in_J/m²": {"rev-vdW-DF2": 2.01, "r²SCAN+rVV10": 2.14, "optB88-vdW": 1.86, "RPBE": 1.67}, "rev-vdW-DF2_at_the_Si-poor_and_rich_limits": [2.05, 1.97], "work_function_in_eV": {"rev-vdW-DF2": 4.95, "r²SCAN+rVV10": 4.92, "optB88-vdW": 4.97, "RPBE": 4.71}, "largest_move_in_rev-vdW-DF2_in_Å": 0.46}, {"face": "(111), ending 6", "outer_planes_as_cut_with_their_depths_in_Å": "Si 0.0; Si 0.3; Si 1.2; Ti 1.5", "cell_in_Å²": 22.7, "surface_energy_in_J/m²": {"rev-vdW-DF2": 2.04, "r²SCAN+rVV10": 2.19, "optB88-vdW": 1.88, "RPBE": 1.72}, "rev-vdW-DF2_at_the_Si-poor_and_rich_limits": [2.07, 2.01], "work_function_in_eV": {"rev-vdW-DF2": 5.08, "r²SCAN+rVV10": 5.05, "optB88-vdW": 5.1, "RPBE": 4.85}, "largest_move_in_rev-vdW-DF2_in_Å": 0.62}, {"face": "(101)", "outer_planes_as_cut_with_their_depths_in_Å": "Ti2Si4 0.0; Ti2Si4 2.1; Ti2Si4 4.2; Ti2Si4 6.3", "cell_in_Å²": 40.5, "surface_energy_in_J/m²": {"rev-vdW-DF2": 2.04, "r²SCAN+rVV10": 2.15, "optB88-vdW": 1.9, "RPBE": 1.68}, "work_function_in_eV": {"rev-vdW-DF2": 4.43, "r²SCAN+rVV10": 4.31, "optB88-vdW": 4.43, "RPBE": 4.09}, "largest_move_in_rev-vdW-DF2_in_Å": 0.51, "magnetic_in": ["r²SCAN+rVV10"]}, {"face": "(010), ending 1", "outer_planes_as_cut_with_their_depths_in_Å": "Si 0.0; Ti 0.7; Si 1.4; Si 2.1", "cell_in_Å²": 20.5, "surface_energy_in_J/m²": {"rev-vdW-DF2": 2.07, "r²SCAN+rVV10": 2.15, "optB88-vdW": 1.89, "RPBE": 1.7}, "work_function_in_eV": {"rev-vdW-DF2": 4.7, "r²SCAN+rVV10": 4.63, "optB88-vdW": 4.71, "RPBE": 4.4}, "largest_move_in_rev-vdW-DF2_in_Å": 0.44}, {"face": "(010), ending 3", "outer_planes_as_cut_with_their_depths_in_Å": "Si 0.0; Si 0.6; Ti 1.4; Si 2.1", "cell_in_Å²": 20.5, "surface_energy_in_J/m²": {"rev-vdW-DF2": 2.08, "r²SCAN+rVV10": 2.2, "optB88-vdW": 1.95, "RPBE": 1.75}, "rev-vdW-DF2_at_the_Si-poor_and_rich_limits": [2.11, 2.04], "work_function_in_eV": {"rev-vdW-DF2": 4.56, "r²SCAN+rVV10": 4.47, "optB88-vdW": 4.57, "RPBE": 4.3}, "largest_move_in_rev-vdW-DF2_in_Å": 0.26}, {"face": "(011), ending 3", "outer_planes_as_cut_with_their_depths_in_Å": "Si2 0.0; Si2 1.0; Ti2 2.0; Si2 3.0", "cell_in_Å²": 28.6, "surface_energy_in_J/m²": {"rev-vdW-DF2": 2.08, "r²SCAN+rVV10": 2.17, "optB88-vdW": 1.94, "RPBE": 1.76}, "rev-vdW-DF2_at_the_Si-poor_and_rich_limits": [2.13, 2.03], "work_function_in_eV": {"rev-vdW-DF2": 4.98, "r²SCAN+rVV10": 4.95, "optB88-vdW": 5.0, "RPBE": 4.74}, "largest_move_in_rev-vdW-DF2_in_Å": 1.06}, {"face": "(011), ending 1", "outer_planes_as_cut_with_their_depths_in_Å": "Si2 0.0; Ti2 1.0; Si2 1.9; Si2 3.0", "cell_in_Å²": 28.6, "surface_energy_in_J/m²": {"rev-vdW-DF2": 2.11, "r²SCAN+rVV10": 2.24, "optB88-vdW": 1.94, "RPBE": 1.74}, "work_function_in_eV": {"rev-vdW-DF2": 5.03, "r²SCAN+rVV10": 4.99, "optB88-vdW": 5.04, "RPBE": 4.77}, "largest_move_in_rev-vdW-DF2_in_Å": 0.21}, {"face": "(001)", "outer_planes_as_cut_with_their_depths_in_Å": "TiSi2 0.0; TiSi2 2.1; TiSi2 4.3; TiSi2 6.4", "cell_in_Å²": 19.9, "surface_energy_in_J/m²": {"rev-vdW-DF2": 2.13, "r²SCAN+rVV10": 2.25, "optB88-vdW": 1.99, "RPBE": 1.72}, "work_function_in_eV": {"rev-vdW-DF2": 3.96, "r²SCAN+rVV10": 3.79, "optB88-vdW": 3.95, "RPBE": 3.6}, "largest_move_in_rev-vdW-DF2_in_Å": 0.09}, {"face": "(113), ending 5", "outer_planes_as_cut_with_their_depths_in_Å": "Si 0.0; Si 0.6; Ti 0.8; Ti 1.4", "cell_in_Å²": 36.1, "surface_energy_in_J/m²": {"rev-vdW-DF2": 2.25, "r²SCAN+rVV10": 2.35, "optB88-vdW": 2.05, "RPBE": 1.84}, "work_function_in_eV": {"rev-vdW-DF2": 4.66, "r²SCAN+rVV10": 4.6, "optB88-vdW": 4.68, "RPBE": 4.39}, "largest_move_in_rev-vdW-DF2_in_Å": 1.19}, {"face": "(111), ending 2", "outer_planes_as_cut_with_their_depths_in_Å": "Si 0.0; Ti 0.3; Ti 1.3; Si 1.6", "cell_in_Å²": 22.7, "surface_energy_in_J/m²": {"rev-vdW-DF2": 2.27, "r²SCAN+rVV10": 2.37, "optB88-vdW": 2.07, "RPBE": 1.87}, "rev-vdW-DF2_at_the_Si-poor_and_rich_limits": [2.24, 2.3], "work_function_in_eV": {"rev-vdW-DF2": 4.3, "r²SCAN+rVV10": 4.18, "optB88-vdW": 4.31, "RPBE": 3.95}, "largest_move_in_rev-vdW-DF2_in_Å": 0.17}, {"face": "(100)", "outer_planes_as_cut_with_their_depths_in_Å": "TiSi2 0.0; TiSi2 1.2; TiSi2 2.4; TiSi2 3.6", "cell_in_Å²": 35.3, "surface_energy_in_J/m²": {"rev-vdW-DF2": 2.28, "r²SCAN+rVV10": 2.38, "optB88-vdW": 2.11, "RPBE": 1.92}, "work_function_in_eV": {"rev-vdW-DF2": 4.12, "r²SCAN+rVV10": 3.97, "optB88-vdW": 4.12, "RPBE": 3.76}, "largest_move_in_rev-vdW-DF2_in_Å": 0.38}, {"face": "(131), ending 1", "outer_planes_as_cut_with_their_depths_in_Å": "TiSi2 0.0; TiSi 1.7; Si 1.8; TiSi2 2.3", "cell_in_Å²": 36.8, "surface_energy_in_J/m²": {"rev-vdW-DF2": 2.29, "r²SCAN+rVV10": 2.35, "optB88-vdW": 2.1, "RPBE": 1.89}, "work_function_in_eV": {"rev-vdW-DF2": 4.17, "r²SCAN+rVV10": 4.04, "optB88-vdW": 4.18, "RPBE": 3.86}, "largest_move_in_rev-vdW-DF2_in_Å": 2.05, "doubt": "Its atoms moved far, so it's no longer the ending that was cut."}, {"face": "(111), ending 4", "outer_planes_as_cut_with_their_depths_in_Å": "Ti 0.0; Si 0.3; Si 1.3; Si 1.5", "cell_in_Å²": 22.7, "surface_energy_in_J/m²": {"rev-vdW-DF2": 2.37, "r²SCAN+rVV10": 2.5, "optB88-vdW": 2.21, "RPBE": 1.98}, "work_function_in_eV": {"rev-vdW-DF2": 3.61, "r²SCAN+rVV10": 3.41, "optB88-vdW": 3.61, "RPBE": 3.22}, "largest_move_in_rev-vdW-DF2_in_Å": 0.23}, {"face": "(110), ending 1", "outer_planes_as_cut_with_their_depths_in_Å": "Si2 0.0; Ti2 0.7; Si2 1.4; Si2 2.1", "cell_in_Å²": 40.8, "surface_energy_in_J/m²": {"rev-vdW-DF2": 2.4, "r²SCAN+rVV10": 2.55, "optB88-vdW": 2.24, "RPBE": 2.03}, "work_function_in_eV": {"rev-vdW-DF2": 4.35, "r²SCAN+rVV10": 4.2, "optB88-vdW": 4.35, "RPBE": 4.0}, "largest_move_in_rev-vdW-DF2_in_Å": 0.35}, {"face": "(113), ending 2", "outer_planes_as_cut_with_their_depths_in_Å": "Ti 0.0; Si 0.2; Si 0.8; Si 1.0", "cell_in_Å²": 36.1, "surface_energy_in_J/m²": {"rev-vdW-DF2": 2.48, "r²SCAN+rVV10": 2.63, "optB88-vdW": 2.3, "RPBE": 2.09}, "work_function_in_eV": {"rev-vdW-DF2": 3.93, "r²SCAN+rVV10": 3.75, "optB88-vdW": 3.93, "RPBE": 3.56}, "largest_move_in_rev-vdW-DF2_in_Å": 0.37, "magnetic_in": ["r²SCAN+rVV10"]}, {"face": "(113), ending 6", "outer_planes_as_cut_with_their_depths_in_Å": "Si 0.0; Ti 0.2; Ti 0.8; Si 1.0", "cell_in_Å²": 36.1, "surface_energy_in_J/m²": {"rev-vdW-DF2": 2.49, "r²SCAN+rVV10": 2.59, "optB88-vdW": 2.27, "RPBE": 2.08}, "rev-vdW-DF2_at_the_Si-poor_and_rich_limits": [2.47, 2.51], "work_function_in_eV": {"rev-vdW-DF2": 4.29, "r²SCAN+rVV10": 4.17, "optB88-vdW": 4.3, "RPBE": 3.97}, "largest_move_in_rev-vdW-DF2_in_Å": 1.28, "doubt": "Its atoms moved far, so it's no longer the ending that was cut."}, {"face": "(010), ending 2", "outer_planes_as_cut_with_their_depths_in_Å": "Ti 0.0; Si 0.7; Si 1.4; Ti 2.1", "cell_in_Å²": 20.5, "surface_energy_in_J/m²": {"rev-vdW-DF2": 2.71, "r²SCAN+rVV10": 2.79, "optB88-vdW": 2.5, "RPBE": 2.29}, "rev-vdW-DF2_at_the_Si-poor_and_rich_limits": [2.67, 2.74], "work_function_in_eV": {"rev-vdW-DF2": 3.49, "r²SCAN+rVV10": 3.28, "optB88-vdW": 3.49, "RPBE": 3.06}, "largest_move_in_rev-vdW-DF2_in_Å": 0.2, "magnetic_in": ["r²SCAN+rVV10"]}, {"face": "(110), ending 2", "outer_planes_as_cut_with_their_depths_in_Å": "Ti2 0.0; Si2 0.7; Si2 1.4; Ti2 2.1", "cell_in_Å²": 40.8, "surface_energy_in_J/m²": {"rev-vdW-DF2": 2.77, "r²SCAN+rVV10": 2.88, "optB88-vdW": 2.57, "RPBE": 2.37}, "rev-vdW-DF2_at_the_Si-poor_and_rich_limits": [2.74, 2.81], "work_function_in_eV": {"rev-vdW-DF2": 3.61, "r²SCAN+rVV10": 3.54, "optB88-vdW": 3.63, "RPBE": 3.24}, "largest_move_in_rev-vdW-DF2_in_Å": 0.12, "largest_moment_in_rev-vdW-DF2_in_μB": 0.41, "magnetic_in": ["rev-vdW-DF2", "r²SCAN+rVV10", "optB88-vdW", "RPBE"]}, {"face": "(113), ending 1", "outer_planes_as_cut_with_their_depths_in_Å": "Ti 0.0; Ti 0.6; Si 0.8; Si 1.4", "cell_in_Å²": 36.1, "surface_energy_in_J/m²": {"rev-vdW-DF2": 2.78, "r²SCAN+rVV10": 2.92, "optB88-vdW": 2.57, "RPBE": 2.37}, "rev-vdW-DF2_at_the_Si-poor_and_rich_limits": [2.74, 2.82], "work_function_in_eV": {"rev-vdW-DF2": 3.42, "r²SCAN+rVV10": 3.21, "optB88-vdW": 3.42, "RPBE": 2.97}, "largest_move_in_rev-vdW-DF2_in_Å": 0.44, "magnetic_in": ["r²SCAN+rVV10"]}, {"face": "(011), ending 2", "outer_planes_as_cut_with_their_depths_in_Å": "Ti2 0.0; Si2 1.0; Si2 2.0; Ti2 3.0", "cell_in_Å²": 28.6, "surface_energy_in_J/m²": {"rev-vdW-DF2": 2.91, "r²SCAN+rVV10": 3.05, "optB88-vdW": 2.7, "RPBE": 2.5}, "rev-vdW-DF2_at_the_Si-poor_and_rich_limits": [2.86, 2.96], "work_function_in_eV": {"rev-vdW-DF2": 3.23, "r²SCAN+rVV10": 3.07, "optB88-vdW": 3.22, "RPBE": 2.74}, "largest_move_in_rev-vdW-DF2_in_Å": 0.2, "magnetic_in": ["r²SCAN+rVV10"]}, {"face": "(111), ending 3", "outer_planes_as_cut_with_their_depths_in_Å": "Ti 0.0; Ti 0.9; Si 1.3; Si 2.2", "cell_in_Å²": 22.7, "surface_energy_in_J/m²": {"rev-vdW-DF2": 3.5, "r²SCAN+rVV10": 3.61, "optB88-vdW": 3.27, "RPBE": 3.05}, "rev-vdW-DF2_at_the_Si-poor_and_rich_limits": [3.44, 3.56], "work_function_in_eV": {"rev-vdW-DF2": 3.44, "r²SCAN+rVV10": 3.26, "optB88-vdW": 3.44, "RPBE": 3.0}, "largest_move_in_rev-vdW-DF2_in_Å": 0.19, "largest_moment_in_rev-vdW-DF2_in_μB": 0.38, "magnetic_in": ["rev-vdW-DF2", "r²SCAN+rVV10", "optB88-vdW", "RPBE"]}], "lowest": {"rev-vdW-DF2": "(111), ending 1", "r²SCAN+rVV10": "(111), ending 1", "optB88-vdW": "(111), ending 1", "RPBE": "(111), ending 1"}, "lowest_slab_in_rev-vdW-DF2": {"cell": {"a_Å": 4.781, "b_Å": 5.943, "c_Å": 28.0, "alpha": 90.0, "beta": 90.0, "gamma": 126.963}, "fractional_positions": "Si 0.1040 0.8746 0.2249; Si 0.0706 0.4644 0.2473; Ti 0.6688 0.9446 0.2599; Ti 0.4809 0.3597 0.2878; Si 0.0826 0.8278 0.3092; Si 0.8873 0.2320 0.3365; Si 0.4770 0.6984 0.3467; Si 0.2881 0.1149 0.3820; Ti 0.8954 0.5766 0.3925; Ti 0.6911 0.9813 0.4255; Si 0.2980 0.4492 0.4374; Si 0.1002 0.8535 0.4708; Si 0.6940 0.3238 0.4811; Si 0.4962 0.7282 0.5145; Ti 0.1031 0.1960 0.5265; Ti 0.8987 0.6007 0.5594; Si 0.5061 0.0624 0.5700; Si 0.3173 0.4790 0.6052; Si 0.9069 0.9453 0.6155; Si 0.7114 0.3494 0.6428; Ti 0.3134 0.8176 0.6642; Ti 0.1253 0.2327 0.6921; Si 0.7236 0.7129 0.7047; Si 0.6899 0.3024 0.7270"}, "run_times": ["rev-vdW-DF2 relaxation of a slab, 26 runs (19 to 42 atoms): 23 to 144 s each on 16 vCPUs (AMD EPYC).", "rev-vdW-DF2 single point, with a search for lower electronic states, 26 runs (19 to 42 atoms): 46 to 245 s each on 16 vCPUs (AMD EPYC).", "r²SCAN+rVV10 single point, with a search for lower electronic states, 26 runs (19 to 42 atoms): 91 to 308 s each on 16 vCPUs (AMD EPYC).", "optB88-vdW single point, with a search for lower electronic states, 26 runs (19 to 42 atoms): 12 to 130 s each on 16 vCPUs (AMD EPYC).", "RPBE single point, with a search for lower electronic states, 26 runs (19 to 42 atoms): 9 to 67 s each on 16 vCPUs (AMD EPYC)."]}